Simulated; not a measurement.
{"material": "R-3 CaSnO₃(10-14) on P-4m2 AlGaAs₂(112) [zincblende (110)]", "family": "junctions of semiconductors and insulators", "design": {"substrate": "AlGaAs2", "film": "CaSnO3 R-3", "fit": 1}, "method": "One abrupt interface between two stoichiometric slabs in vacuum, at 0 K, with the film strained to the substrate. Indices are on the axes of each space group's standard setting. Each crystal was relaxed beforehand in r²SCAN+rVV10 in VASP. The learned potential PET-MAD ranked its faces and endings, and with D3 chose the arrangement, and but for magnetic metals and some other magnets set the film's thinning and inner displacements and each slab's far face, which DFT holds as they are. r²SCAN+rVV10 in our DFT code (PAW, 480 eV, dipole correction) relaxed up to 6 Å on each side of the interface, and the same atoms of each slab alone, for up to three pairs of endings. The values are those of the pair with the highest work of separation less the cost of its two cuts, which is the potential's less what the bare slabs gain in DFT. Band edges are those of the unstrained bulk crystals in HSE06, plus any spin–orbit shift from r²SCAN in VASP, lined up by the atoms' potentials in each slab's middle, and followed to the interface along any field there.", "check_against_measurements": {"summary": "The valence offsets were compared with published measurements on 103 pairs, whatever face was measured, and the conduction offsets on 40, many of them derived from measured gaps. They were 0.91 and 0.93 eV off (root mean square). Half of the valence offsets were within 0.38 eV, but 19 missed by over 1 eV, and the worst by 3.9 eV. Sorted afterwards, those with a face that is said to be made neutral by a partly filled plane, or with a warning of a field, did no better than predicting no change, and those with a gap of over 6 eV were about 1.2 eV off. The work and the dipole are unchecked. About a fifth of the library was added after this comparison: most of its magnets, ordered alloys and semimetals, every crystal of over 24 atoms, and those with Pr, Nd or a noble gas.", "properties": {"valence offset": {"bar": "missed, with a mean error in a change of 0.92 eV, against a bar of 0.35 and 1.76 for predicting no change", "least_change_taken_as_resolved": "0.95 eV"}, "conduction offset": {"bar": "missed, with a mean error in a change of 0.70 eV, against a bar of 0.35 and 1.42 for predicting no change", "least_change_taken_as_resolved": "0.95 eV"}}}, "known_limit": "Our DFT code often warns that a k-mesh, which is shifted off Γ, lacks the crystal's symmetry. For 107 bulk crystals with that warning, the HSE06 gaps were within 0.1 eV of VASP's. Its effect on the slabs is untested.", "warnings": ["AlGaAs₂ is a small ordered cell, which stands for a crystal whose mixed atoms are usually disordered. Its gap and band edges may differ from a random one's by a few tenths of an eV.", "Nothing tests how far the two crystals would react in time, or whether this interface could be grown. Other faces, endings or oxygen contents can give very different values."], "substrate": {"formula": "AlGaAs2", "space_group": "P-4m2", "lattice_lengths_A": [3.996, 3.996, 5.672], "face": "(112)", "cells_in_the_ending": 1, "outer_planes_before_relaxing": "AlGaAs₂, AlGaAs₂ at 2.0 Å", "on_the_relaxed_bare_face": "each element's outermost atom lies at a depth of 0.0 Å for As, 0.7 Å for Ga and 0.7 Å for Al", "hse06_gap_eV": 1.75, "r2scan_rvv10_gap_without_spin_orbit_coupling_eV": 1.46, "spin_orbit_coupling_included": true, "bare_ionisation_energy_eV": 5.47, "bare_electron_affinity_eV": 3.72}, "film": {"formula": "CaSnO3", "space_group": "R-3", "lattice_lengths_A": [5.504, 5.504, 15.254], "face": "(10-14)", "cells_in_the_ending": 1, "outer_planes_before_relaxing": "O, SnO₂ at 0.8 Å, Ca at 1.1 Å, CaSn at 1.5 Å", "on_the_relaxed_bare_face": "each element's outermost atom lies at a depth of 0.0 Å for O, 1.0 Å for Sn and 1.1 Å for Ca", "note": "The lattice lengths are the unstrained crystal's, and the bare levels the strained film's.", "hse06_gap_eV": 4.8, "r2scan_rvv10_gap_without_spin_orbit_coupling_eV": 3.74, "spin_orbit_coupling_included": true, "bare_ionisation_energy_eV": 7.91, "bare_electron_affinity_eV": 3.11}, "fit": "1 cell of CaSnO₃(10-14) on 1 of AlGaAs₂(112), with [1-210] along [1-10], in 45.2 Å² and 114 atoms; the film is strained by +2.7% and −1.6% in the plane and −0.3% along its normal", "values": {"valence_offset_eV": -3.14, "conduction_offset_eV": -0.09, "work_of_separation_J_per_m2": 1.56, "shortest_distance_across_A": 1.8, "interface_dipole_eV": -0.7, "alignment": "between types I and II, as the two conduction edges are nearly level"}, "standard_errors": {}, "definitions": {"valence_offset_eV": "The film's valence edge less the substrate's.", "conduction_offset_eV": "The film's conduction edge less the substrate's.", "work_of_separation_J_per_m2": "The energy to part the interface into two relaxed slabs, with the film still strained.", "shortest_distance_across_A": "The shortest distance between an atom of the substrate and one of the film.", "interface_dipole_eV": "How far joining raises the film's levels against the substrate's, from where a common vacuum level puts them."}, "search": ["the learned potential PET-MAD, with D3's dispersion, relaxed 32 placings, and has a work of separation of 1.52 J/m² for this one", "AlGaAs₂ ends, before relaxing and in one cell of its face, in AlGaAs₂, AlGaAs₂ at 2.0 Å", "CaSnO₃ ends, before relaxing and in one cell of its face, in O, SnO₂ at 0.8 Å, Ca at 1.1 Å, CaSn at 1.5 Å", "AlGaAs₂'s indices are on its ordered cell's axes, and its (112) is the (110) face of its parent zincblende"], "other_endings": [], "bonding": "shortest distance across 1.80 Å (O–Al, the film's atom first); contacts within 1.17 times their covalent radii and 0.7 Å of both atoms' shortest: O–Al 2.2 per nm² at 1.80 Å, O–Ga 2.2 per nm² at 1.91 Å, Sn–As 2.2 per nm² at 2.78 Å, Ca–As 4.4 per nm² at 3.11–3.18 Å", "structure": {"cell_A": [[5.651, 0.0, 0.0], [0.0, 8.007, 0.0], [0.0, 0.0, 56.0]], "symbols": "As Ga Al As As Ga Al As As Ga Al As As Ga Al As As Ga Al As As Ga Al As As Ga Al As As Ga Al As As Ga Al As As Ga Al As As Ga Al As O O O Sn Ca Ca Sn O O O O O O Sn Ca Ca Sn O O O O O O Sn Ca Ca Sn O O O O O O Sn Ca Ca Sn O O O O O O Sn Ca Ca Sn O O O O O O Sn Ca Ca Sn O O O O O O Sn Ca Ca Sn O O O", "substrate_atoms": 44, "positions_from_the_learned_potential_A": [[4.04, 1.96, 7.1], [5.23, 3.95, 7.78], [5.23, 7.97, 7.77], [4.07, 5.96, 7.11], [1.42, 7.96, 9.34], [2.84, 1.95, 9.26], [2.84, 5.96, 9.23], [1.42, 3.96, 9.36], [4.21, 5.95, 11.3], [5.63, 7.95, 11.35], [5.64, 3.96, 11.35], [4.22, 1.96, 11.32], [1.41, 3.95, 13.33], [2.83, 5.95, 13.33], [2.83, 1.95, 13.33], [1.41, 7.96, 13.33], [4.24, 1.96, 15.33], [0.0, 3.96, 15.33], [0.0, 7.96, 15.33], [4.24, 5.96, 15.34], [1.41, 7.97, 17.33], [2.83, 1.96, 17.34], [2.83, 5.97, 17.34], [1.41, 3.97, 17.34], [4.24, 5.97, 19.34], [0.0, 7.98, 19.34], [0.0, 3.97, 19.34], [4.24, 1.97, 19.34], [1.41, 3.98, 21.34], [2.83, 5.98, 21.34], [2.83, 1.98, 21.34], [1.41, 7.99, 21.34], [4.27, 1.94, 23.3], [5.61, 4.0, 23.32], [0.03, 7.94, 23.35], [4.21, 5.99, 23.37], [1.43, 7.94, 25.36], [2.78, 1.97, 25.22], [2.9, 5.92, 25.46], [1.42, 3.97, 25.27], [4.29, 5.87, 27.51], [5.41, 0.05, 27.18], [0.15, 3.87, 27.32], [4.03, 2.09, 27.25], [1.1, 3.42, 48.9], [5.56, 0.67, 48.29], [4.11, 4.43, 48.2], [5.15, 2.61, 47.93], [5.11, 6.44, 47.81], [2.04, 0.39, 47.53], [2.27, 4.04, 47.41], [3.29, 2.2, 47.09], [1.61, 6.03, 47.18], [0.64, 3.09, 46.3], [3.9, 7.25, 46.07], [2.93, 4.42, 45.4], [1.25, 0.16, 45.33], [2.25, 6.31, 45.12], [2.27, 2.17, 44.84], [5.04, 3.91, 44.62], [5.06, 7.75, 44.44], [0.41, 5.9, 44.22], [4.38, 1.64, 44.11], [3.4, 6.79, 43.47], [1.06, 2.91, 43.09], [0.09, 0.05, 42.44], [4.05, 3.81, 42.36], [5.06, 1.96, 42.13], [5.07, 5.81, 41.92], [2.22, 7.56, 41.66], [2.23, 3.4, 41.46], [3.24, 1.55, 41.22], [1.55, 5.31, 41.15], [0.57, 2.44, 40.5], [3.89, 6.58, 40.12], [2.91, 3.71, 39.47], [1.23, 7.47, 39.4], [2.23, 5.62, 39.16], [2.25, 1.46, 38.95], [5.04, 3.21, 38.7], [5.06, 7.06, 38.49], [0.41, 5.21, 38.25], [4.37, 0.96, 38.18], [3.4, 6.1, 37.53], [1.06, 2.23, 37.15], [0.09, 7.37, 36.5], [4.05, 3.13, 36.43], [5.06, 1.28, 36.19], [5.07, 5.12, 35.99], [2.22, 6.87, 35.73], [2.23, 2.71, 35.52], [3.24, 0.86, 35.29], [1.55, 4.62, 35.22], [0.57, 1.76, 34.56], [3.89, 5.89, 34.18], [2.89, 3.04, 33.52], [1.25, 6.8, 33.48], [2.21, 4.95, 33.22], [2.24, 0.8, 32.92], [5.01, 2.56, 32.87], [5.06, 6.4, 32.62], [0.36, 4.52, 32.36], [4.46, 0.33, 32.4], [3.32, 5.47, 31.55], [1.04, 1.71, 31.1], [0.1, 6.68, 30.68], [3.98, 2.47, 30.56], [5.06, 0.62, 30.41], [5.0, 4.42, 30.24], [2.09, 6.29, 29.66], [2.27, 1.92, 29.42], [3.24, 0.11, 29.75], [1.12, 3.72, 28.84], [0.71, 0.53, 28.76]], "relaxed_positions_A": [[4.04, 1.96, 7.1], [5.23, 3.95, 7.78], [5.23, 7.97, 7.77], [4.07, 5.96, 7.11], [1.42, 7.96, 9.34], [2.84, 1.95, 9.26], [2.84, 5.96, 9.23], [1.42, 3.96, 9.36], [4.21, 5.95, 11.3], [5.63, 7.95, 11.35], [5.64, 3.96, 11.35], [4.22, 1.96, 11.32], [1.41, 3.95, 13.33], [2.83, 5.95, 13.33], [2.83, 1.95, 13.33], [1.41, 7.96, 13.33], [4.24, 1.96, 15.33], [0.0, 3.96, 15.33], [0.0, 7.96, 15.33], [4.24, 5.96, 15.34], [1.41, 7.97, 17.33], [2.83, 1.96, 17.34], [2.83, 5.97, 17.34], [1.41, 3.97, 17.34], [4.24, 5.97, 19.34], [0.0, 7.98, 19.34], [0.0, 3.97, 19.34], [4.24, 1.97, 19.34], [1.41, 3.98, 21.34], [2.83, 5.98, 21.34], [2.83, 1.98, 21.34], [1.41, 7.99, 21.34], [4.27, 1.95, 23.31], [5.61, 4.0, 23.32], [0.03, 7.94, 23.36], [4.2, 5.99, 23.37], [1.43, 7.93, 25.38], [2.76, 1.98, 25.22], [2.91, 5.92, 25.47], [1.41, 3.98, 25.28], [4.3, 5.86, 27.52], [5.42, 0.06, 27.2], [0.15, 3.86, 27.34], [4.02, 2.09, 27.27], [1.11, 3.43, 48.91], [5.57, 0.68, 48.3], [4.13, 4.44, 48.21], [5.16, 2.62, 47.94], [5.12, 6.45, 47.82], [2.05, 0.4, 47.54], [2.29, 4.05, 47.42], [3.3, 2.2, 47.1], [1.62, 6.04, 47.19], [0.66, 3.1, 46.31], [3.91, 7.25, 46.08], [2.94, 4.42, 45.41], [1.26, 0.17, 45.34], [2.26, 6.32, 45.13], [2.28, 2.18, 44.85], [5.06, 3.92, 44.63], [5.07, 7.76, 44.45], [0.43, 5.91, 44.23], [4.4, 1.65, 44.12], [3.41, 6.8, 43.48], [1.08, 2.92, 43.1], [0.1, 0.06, 42.45], [4.07, 3.82, 42.37], [5.07, 1.97, 42.14], [5.09, 5.81, 41.93], [2.23, 7.57, 41.67], [2.25, 3.41, 41.47], [3.25, 1.56, 41.23], [1.56, 5.32, 41.16], [0.59, 2.45, 40.51], [3.9, 6.58, 40.13], [2.93, 3.72, 39.48], [1.24, 7.48, 39.4], [2.24, 5.63, 39.17], [2.26, 1.47, 38.96], [5.06, 3.22, 38.7], [5.07, 7.07, 38.5], [0.42, 5.22, 38.26], [4.39, 0.97, 38.19], [3.41, 6.11, 37.54], [1.08, 2.24, 37.16], [0.1, 7.38, 36.51], [4.07, 3.14, 36.44], [5.07, 1.28, 36.2], [5.09, 5.13, 36.0], [2.23, 6.88, 35.74], [2.25, 2.72, 35.53], [3.25, 0.87, 35.3], [1.56, 4.63, 35.22], [0.59, 1.77, 34.57], [3.9, 5.9, 34.19], [2.9, 3.05, 33.54], [1.26, 6.81, 33.49], [2.22, 4.96, 33.22], [2.25, 0.81, 32.92], [5.02, 2.56, 32.87], [5.07, 6.41, 32.63], [0.37, 4.53, 32.39], [4.48, 0.34, 32.41], [3.32, 5.48, 31.57], [1.04, 1.72, 31.12], [0.1, 6.69, 30.7], [3.97, 2.48, 30.58], [5.06, 0.63, 30.41], [5.02, 4.43, 30.27], [2.09, 6.31, 29.66], [2.27, 1.93, 29.44], [3.23, 0.12, 29.79], [1.12, 3.71, 28.85], [0.73, 0.54, 28.78]], "largest_force_eV_per_A": 0.05}, "run_times": ["structure search with the learned potential PET-MAD and D3 (114 atoms): 272 s on 16 vCPUs (AMD EPYC).", "r²SCAN+rVV10 potentials and edges of a bulk crystal in our DFT code, 2 runs (4 to 10 atoms): 6 to 7 s each on 16 vCPUs (AMD EPYC, Intel Xeon).", "HSE06 band edges of a bulk crystal in our DFT code, 2 runs (4 to 10 atoms): 9 to 25 s each on 16 vCPUs (AMD EPYC, Intel Xeon).", "r²SCAN+rVV10 relaxation of a slab in our DFT code, 3 runs (44 to 114 atoms): 55 to 244 s each on 16 vCPUs (AMD EPYC, Intel Xeon).", "r²SCAN+rVV10 single point of a slab in our DFT code, 3 runs (44 to 114 atoms): 35 to 223 s each on 16 vCPUs (AMD EPYC, Intel Xeon)."]}